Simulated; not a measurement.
{"formula": "Zr3Mn3Ge2Si", "space_group": "P-62m", "property": "orbital make-up of the electronic states", "method": {"name": "r²SCAN, with Löwdin's projections of the states", "program": "our DFT code", "known_error": "In our tests on 61 crystals, our DFT code and VASP agreed within 0.05 eV on a centre and 1 point on a share nine times in ten, but another choice of orbitals often changes a share by 10 to 60% of itself, and typically moves a centre by 0.1 eV, or by 0.3 for an early metal's d and 0.7 for a metal's p."}, "notes": ["Our DFT code projects the states on free atoms' orbitals, made orthogonal by Löwdin's method, and our own script averages over energy, so counts and shares are approximate.", "A shell's centre is the mean energy of the middle 80% of its filled states, over all its element's atoms, and its marks are the means around their 10% and 90% points. Its count includes its share of the bonds, so a formally empty shell has one too.", "Energies are from the Fermi level, and states are counted down to −12 eV, or −17 for Zr 4d, Ge 4s, Ge 4p and Si 3p. A shell may have gaps between its marks, so its centre is a mean and needn't be a level. Weight in a distant band can pull a mark far out, and the centre too.", "Densities of states are of both spins, and are converged to about 5%, except beside narrow peaks and in dips. Those at the Fermi level are averaged over about 0.1 eV, so beside a steep edge they take in its tail.", "The rest of the states lies in shells that aren't named, such as most elements' outer s, or in no orbital, as between the atoms. Most metals' empty p shells aren't projected on, so their neighbours' counts and shares take in part of that weight.", "The remaining notes are on the crystal's structure and ground state.", "r²SCAN can give a metal moments that are too large, or that the real one lacks, and can choose the wrong order.", "r²SCAN's large moments on Mn made several metals' volumes over 5% too large in our tests."], "structure": {"cell": {"a": 6.766, "c": 3.806}, "sites": [["Zr", "3f", 0.4107, 0, 0], ["Mn", "3g", 0.762, 0, 0.5], ["Ge", "2d", "1/3", "2/3", 0.5], ["Si", "1a", 0, 0, 0]], "relaxed_in": "r²SCAN", "starting_structure": "a guess, made by putting other elements into another crystal's structure, and relaxing or resizing it with learned potentials"}, "values": {"filled_shells": {"Zr 4d": {"electrons_per_atom": 3.2, "centre_eV": -2.06, "lower_mark_eV": -5.9, "upper_mark_eV": -0.4}, "Mn 3d": {"electrons_per_atom": 5.7, "centre_eV": -2.48, "lower_mark_eV": -4.1, "upper_mark_eV": -0.7}, "Ge 4s": {"electrons_per_atom": 1.3, "centre_eV": -9.12, "lower_mark_eV": -9.9, "upper_mark_eV": -6.7}, "Ge 4p": {"electrons_per_atom": 3.3, "centre_eV": -2.96, "lower_mark_eV": -4.8, "upper_mark_eV": -1.2}, "Si 3p": {"electrons_per_atom": 3.3, "centre_eV": -3.37, "lower_mark_eV": -5.3, "upper_mark_eV": -1.0}}, "states_at_the_fermi_level_per_eV_per_atom": 0.4, "mean_states_per_eV_per_atom_in_ranges_from_the_fermi_level": {"−1.5 to 0 eV": 0.77, "−0.3 to 0 eV": 0.56, "0 to 0.3 eV": 0.25, "0 to 1.5 eV": 0.58}, "shares_at_the_fermi_level_percent": {"Zr 4d": 46, "Mn 3d": 31, "Si 3p": 11, "Ge 4p": 7, "the rest": 5}, "states_at_the_fermi_level_per_eV_per_atom_of_its_element": {"Zr 4d": 0.56, "Mn 3d": 0.38, "Ge 4s": 0.005, "Ge 4p": 0.12, "Si 3p": 0.39}}, "ground_state": {"method": "r²SCAN", "program": "our DFT code", "energy_above_hull_meV_per_atom": 0, "magnetic_order": "ferromagnetic"}, "notes_on_the_results": {"notes": ["Within 1.5 eV of the Fermi level the density of states, per eV and atom and averaged over about 0.1 eV, is highest (1.35) at +1.15 eV. Within 1.5 eV of the Fermi level it is lowest (0.19) at +0.25 eV."]}, "run_times": {"this_property": ["Our DFT code, r²SCAN single point with density of states (9 atoms, 324 k-points, 2,057-point k-mesh for the density of states, spin-polarised): 40 s on 16 vCPUs (AMD EPYC)."]}}